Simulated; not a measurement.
{"material": "Pm-3m ZrRh₃(111) on Cmc2₁ Si₂N₂O(100)", "family": "metals on semiconductors and insulators", "design": {"substrate": "Si2N2O", "film": "ZrRh3", "fit": 1}, "method": "One abrupt interface between two stoichiometric slabs in vacuum, at 0 K, with the film strained to the substrate. Indices are on the axes of each space group's standard setting. Each crystal was relaxed beforehand in r²SCAN+rVV10 in VASP. The learned potential PET-MAD ranked its faces and endings, and with D3 chose the arrangement, and but for magnetic metals and some other magnets set the film's thinning and inner displacements and each slab's far face, which DFT holds as they are. r²SCAN+rVV10 in our DFT code (PAW, 480 eV, dipole correction) relaxed up to 6 Å on each side of the interface, and the same atoms of each slab alone, for up to three pairs of endings. The values are those of the pair with the highest work of separation less the cost of its two cuts, which is the potential's less what the bare slabs gain in DFT. That pair's bare substrate is then looked up in a table, made once beforehand, of the slabs that this library's calculations relaxed for the same cut of that face. The lowest in the same cell and on the same k-mesh is taken, unless one on another mesh, or in a smaller cell that tiles this one, is clearly lower. Any with more paired anions is passed over. The table's slab is run as it stands, in this cell and on this k-mesh, and here it's 0.39 J/m² lower than the search's own. So the work of separation, the substrate's bare levels and the dipole are that slab's. The bare film is the search's own, and may not be its lowest. The field that carries the joined cell's band edges to the interface is still fitted with the search's own slab. Band edges are those of the unstrained bulk crystals in HSE06, plus any spin–orbit shift, lined up by the atoms' potentials in each slab's middle, and followed to the interface along any field there.", "check_against_measurements": {"summary": "The barriers were compared with published measurements on 249 pairs, whatever face was measured and with a pair's two barriers related by its measured gap, and were 0.45 eV off for electrons and 0.53 for holes (root mean square), with the largest misses on wide gaps. Their differences between two substrates under one metal beat predicting none, though for electrons only narrowly without the gaps of over 5 eV, but those between two metals on one substrate didn't: they were 0.44 eV off against 0.38, though 70% of those measured at 0.2 eV or more had the right sign. The works were compared with those of 62 pairs, mostly from liquid drops on ceramics or glass and then raised by 28% (the median by which the solid metals' calculated surface energies exceed their liquids' measured surface tensions), and were 0.76 J/m² too high on average, most of all on nitrides, SiC and diamond, and their differences were worse than predicting none (1.04 against 0.54 J/m²). The dipole is unchecked. Where two metals' barriers were calculated to differ by 0.65 eV or more, the measured difference was typically a third of that, so a ranking of metals is the calculation's, and may not hold in real contacts. The 25 electron barriers that were calculated at 0.6 eV or less, with 1.5 eV or more for holes, were 0.5 eV too low on average. About a fifth of the library was added after this comparison: most of its magnets, ordered alloys and semimetals, every crystal of over 24 atoms, and those with Pr, Nd or a noble gas. Eleven electron barriers with those metals, seven of them Cr's, were then 0.77 eV off, or 0.43 without Cr on BN, which was 2.2 eV too low. Three more were stopped unfinished.", "properties": {"electron barrier": {"bar": "missed, with an error in a change of substrate of 0.63 eV, against a bar of 0.40 and 1.31 for predicting no change", "least_change_taken_as_resolved": "0.65 eV"}, "hole barrier": {"bar": "missed, with an error in a change of substrate of 0.80 eV, against a bar of 0.40 and 1.71 for predicting no change", "least_change_taken_as_resolved": "0.8 eV"}}, "failed": {"a barrier's change between two metals on one substrate": "an error of 0.44 eV, against a bar of 0.40 and 0.38 for predicting no change", "work of separation": "an error in a change of 1.04 J/m², against a bar of 0.45 and 0.54 for predicting no change"}}, "known_limit": "Against measurements of liquid metals on crystals with a gap, this method's works of separation did worse than predicting no change. They are those of ideal, clean faces, and can be many times the measured ones, above all on diamond, SiC and nitrides.", "warnings": ["Nothing tests how far the two crystals would react in time, or whether this interface could be grown. Other faces, endings or oxygen contents can give very different values."], "caution": "Some of these results are doubtful; see the notes after them.", "substrate": {"formula": "Si2N2O", "space_group": "Cmc2_1", "lattice_lengths_A": [8.874, 5.489, 4.849], "face": "(100)", "cells_in_the_ending": 1, "outer_planes_before_relaxing": "O, Si₂ at 1.6 Å, N₂ at 1.9 Å, N₂ at 2.5 Å (the cut goes through a plane of O₂, and leaves it partly filled, with O)", "on_the_relaxed_bare_face": "each element's outermost atom lies at a depth of 0.0 Å for O, 1.2 Å for Si and 1.4 Å for N", "hse06_gap_eV": 6.65, "r2scan_rvv10_gap_without_spin_orbit_coupling_eV": 5.54, "spin_orbit_coupling_included": false, "bare_ionisation_energy_eV": 8.06, "bare_electron_affinity_eV": 1.41}, "film": {"formula": "ZrRh3", "space_group": "Pm-3m", "lattice_lengths_A": [3.922, 3.922, 3.922], "face": "(111)", "cells_in_the_ending": 1, "outer_planes_before_relaxing": "ZrRh₃, ZrRh₃ at 2.3 Å", "on_the_relaxed_bare_face": "each element's outermost atom lies at a depth of 0.0 Å for Rh and 0.0 Å for Zr", "note": "The lattice lengths are the unstrained crystal's, and the bare levels the strained film's.", "bare_work_function_eV": 4.53}, "fit": "2 cells of ZrRh₃(111) on 2 of Si₂N₂O(100), with [10-1] along [010], in 53.2 Å² and 148 atoms; the film is strained by +0.9% and −1.0% in the plane and +0.2% along its normal", "values": {"electron_barrier_eV": 4.25, "hole_barrier_eV": 2.4, "work_of_separation_J_per_m2": 2.95, "shortest_distance_across_A": 2.1, "interface_dipole_eV": -1.14}, "standard_errors": {}, "definitions": {"electron_barrier_eV": "The substrate's conduction edge less the Fermi level.", "hole_barrier_eV": "The Fermi level less the substrate's valence edge.", "work_of_separation_J_per_m2": "The energy to part the interface into two relaxed slabs, with the film still strained.", "shortest_distance_across_A": "The shortest distance between an atom of the substrate and one of the film.", "interface_dipole_eV": "How far joining raises the film's levels against the substrate's, from where a common vacuum level puts them."}, "search": ["the learned potential PET-MAD, with D3's dispersion, relaxed 32 placings, and has a work of separation of 3.27 J/m² for this one, against its own bare slabs", "Si₂N₂O ends, before relaxing and in one cell of its face, in O, Si₂ at 1.6 Å, N₂ at 1.9 Å, N₂ at 2.5 Å (the cut goes through a plane of O₂, and leaves it partly filled, with O)", "ZrRh₃ ends, before relaxing and in one cell of its face, in ZrRh₃, ZrRh₃ at 2.3 Å"], "other_endings": [], "bonding": "shortest distance across 2.10 Å (Zr–O, the film's atom first); contacts within 1.17 times their covalent radii and 0.7 Å of both atoms' shortest: Zr–O 3.8 per nm² at 2.10–2.12 Å, Rh–O 7.5 per nm² at 2.12–2.34 Å, Rh–Si 3.8 per nm² at 2.40–2.41 Å", "structure": {"cell_A": [[0.0, 5.489, 0.0], [-9.698, 0.0, 0.0], [0.0, 0.0, 48.0]], "symbols": "O Si Si N N N N Si Si O O Si Si N N N N Si Si O O Si Si N N N N Si Si O O Si Si N N N N Si Si O O Si Si N N N N Si Si O O Si Si N N N N Si Si O O Si Si N N N N Si Si O O Si Si N N N N Si Si O O Si Si N N N N Si Si O O Si Si N N N N Si Si O Zr Rh Rh Rh Zr Rh Rh Rh Zr Rh Rh Rh Zr Rh Rh Rh Zr Rh Rh Rh Zr Rh Rh Rh Zr Rh Rh Rh Zr Rh Rh Rh Zr Rh Rh Rh Zr Rh Rh Rh Zr Rh Rh Rh Zr Rh Rh Rh", "substrate_atoms": 100, "positions_from_the_learned_potential_A": [[-4.51, 1.61, 6.66], [-9.64, 1.88, 8.13], [-2.45, 3.49, 8.69], [-1.63, 2.06, 8.7], [-4.09, 3.45, 8.73], [-4.1, 0.74, 9.32], [-1.65, 4.84, 9.22], [-2.44, 0.85, 9.62], [-9.67, 4.72, 9.63], [-4.63, 4.32, 11.2], [-2.14, 1.15, 11.2], [-0.0, 4.66, 12.76], [-2.43, 0.83, 12.76], [-1.68, 4.81, 13.13], [-4.1, 0.68, 13.13], [-4.1, 3.43, 13.7], [-1.68, 2.06, 13.7], [-2.43, 3.57, 14.07], [-0.0, 1.91, 14.07], [-4.59, 1.57, 15.63], [-2.17, 3.92, 15.63], [-0.0, 1.91, 17.2], [-2.43, 3.57, 17.2], [-1.68, 2.06, 17.56], [-4.1, 3.43, 17.56], [-4.1, 0.68, 18.14], [-1.68, 4.81, 18.14], [-2.43, 0.83, 18.5], [-0.0, 4.66, 18.5], [-4.59, 4.32, 20.07], [-2.17, 1.17, 20.07], [-0.0, 4.66, 21.64], [-2.43, 0.83, 21.64], [-1.68, 4.81, 22.0], [-4.1, 0.68, 22.0], [-4.1, 3.43, 22.58], [-1.68, 2.06, 22.58], [-2.43, 3.57, 22.94], [-0.0, 1.91, 22.94], [-4.53, 1.57, 24.49], [-2.24, 3.94, 24.51], [-9.7, 1.82, 26.07], [-2.46, 3.5, 26.06], [-1.7, 1.96, 26.25], [-4.11, 3.32, 26.53], [-4.13, 0.57, 27.0], [-1.69, 4.69, 27.02], [-2.43, 0.75, 27.2], [-0.03, 4.52, 27.58], [-2.05, 1.17, 28.73], [-9.36, 1.61, 6.66], [-4.79, 1.88, 8.13], [-7.3, 3.49, 8.69], [-6.48, 2.06, 8.7], [-8.94, 3.45, 8.73], [-8.95, 0.74, 9.32], [-6.49, 4.84, 9.22], [-7.29, 0.85, 9.62], [-4.82, 4.72, 9.63], [-9.47, 4.32, 11.2], [-6.99, 1.15, 11.2], [-4.85, 4.66, 12.76], [-7.27, 0.83, 12.76], [-6.52, 4.81, 13.13], [-8.95, 0.68, 13.13], [-8.95, 3.43, 13.7], [-6.52, 2.06, 13.7], [-7.27, 3.57, 14.07], [-4.85, 1.91, 14.07], [-9.44, 1.57, 15.63], [-7.02, 3.92, 15.63], [-4.85, 1.91, 17.2], [-7.27, 3.57, 17.2], [-6.52, 2.06, 17.56], [-8.95, 3.43, 17.56], [-8.95, 0.68, 18.14], [-6.52, 4.81, 18.14], [-7.27, 0.83, 18.5], [-4.85, 4.66, 18.5], [-9.44, 4.32, 20.07], [-7.02, 1.17, 20.07], [-4.85, 4.66, 21.64], [-7.27, 0.83, 21.64], [-6.52, 4.81, 22.0], [-8.95, 0.68, 22.0], [-8.95, 3.43, 22.58], [-6.52, 2.06, 22.58], [-7.27, 3.57, 22.94], [-4.85, 1.91, 22.94], [-9.38, 1.56, 24.49], [-7.09, 3.94, 24.51], [-4.86, 1.83, 26.06], [-7.3, 3.49, 26.05], [-6.56, 1.94, 26.24], [-8.95, 3.32, 26.53], [-8.98, 0.56, 27.02], [-6.54, 4.68, 27.02], [-7.28, 0.72, 27.22], [-4.87, 4.54, 27.58], [-6.88, 1.28, 28.71], [-4.25, 2.62, 41.31], [-6.67, 4.0, 41.33], [-4.26, 5.36, 41.34], [-6.67, 1.24, 41.33], [-5.85, 5.37, 39.13], [-3.43, 3.99, 39.13], [-5.85, 2.62, 39.13], [-3.43, 1.25, 39.13], [-7.45, 2.62, 36.87], [-5.03, 1.25, 36.87], [-7.45, 5.37, 36.87], [-5.03, 3.99, 36.87], [-4.21, 2.62, 34.63], [-6.62, 3.98, 34.61], [-4.21, 5.37, 34.61], [-6.64, 1.24, 34.6], [-5.78, 5.34, 32.32], [-3.38, 3.95, 32.39], [-5.82, 2.62, 32.34], [-3.4, 1.23, 32.34], [-2.55, 5.25, 30.19], [-4.97, 1.25, 30.16], [-7.41, 5.38, 30.21], [-4.92, 4.0, 29.93], [-9.1, 5.36, 41.31], [-1.82, 1.26, 41.33], [-9.11, 2.62, 41.34], [-1.82, 3.99, 41.33], [-1.0, 2.62, 39.13], [-8.28, 1.25, 39.13], [-1.0, 5.37, 39.13], [-8.28, 4.0, 39.13], [-2.6, 5.37, 36.87], [-0.18, 3.99, 36.87], [-2.6, 2.62, 36.87], [-0.18, 1.25, 36.87], [-9.06, 5.37, 34.63], [-1.79, 1.26, 34.61], [-9.06, 2.62, 34.61], [-1.77, 4.0, 34.62], [-0.94, 2.64, 32.34], [-8.25, 1.28, 32.35], [-0.95, 5.37, 32.36], [-8.22, 4.02, 32.38], [-7.43, 2.74, 30.12], [-0.07, 4.07, 29.94], [-2.57, 2.63, 30.2], [-0.12, 1.3, 30.16]], "relaxed_positions_A": [[-4.51, 1.61, 6.66], [-9.64, 1.88, 8.13], [-2.45, 3.49, 8.69], [-1.63, 2.06, 8.7], [-4.09, 3.45, 8.73], [-4.1, 0.74, 9.32], [-1.65, 4.84, 9.22], [-2.44, 0.85, 9.62], [-9.67, 4.72, 9.63], [-4.63, 4.32, 11.2], [-2.14, 1.15, 11.2], [-0.0, 4.66, 12.76], [-2.43, 0.83, 12.76], [-1.68, 4.81, 13.13], [-4.1, 0.68, 13.13], [-4.1, 3.43, 13.7], [-1.68, 2.06, 13.7], [-2.43, 3.57, 14.07], [-0.0, 1.91, 14.07], [-4.59, 1.57, 15.63], [-2.17, 3.92, 15.63], [-0.0, 1.91, 17.2], [-2.43, 3.57, 17.2], [-1.68, 2.06, 17.56], [-4.1, 3.43, 17.56], [-4.1, 0.68, 18.14], [-1.68, 4.81, 18.14], [-2.43, 0.83, 18.5], [-0.0, 4.66, 18.5], [-4.59, 4.32, 20.07], [-2.17, 1.17, 20.07], [-0.0, 4.66, 21.64], [-2.43, 0.83, 21.64], [-1.68, 4.81, 22.0], [-4.1, 0.68, 22.0], [-4.1, 3.43, 22.58], [-1.68, 2.06, 22.58], [-2.43, 3.57, 22.94], [-0.0, 1.91, 22.94], [-4.52, 1.56, 24.49], [-2.23, 3.94, 24.51], [-9.7, 1.82, 26.07], [-2.46, 3.5, 26.06], [-1.7, 1.97, 26.27], [-4.12, 3.33, 26.52], [-4.13, 0.58, 27.01], [-1.69, 4.7, 27.02], [-2.43, 0.75, 27.21], [-0.02, 4.51, 27.59], [-2.04, 1.16, 28.76], [-9.36, 1.61, 6.66], [-4.79, 1.88, 8.13], [-7.3, 3.49, 8.69], [-6.48, 2.06, 8.7], [-8.94, 3.45, 8.73], [-8.95, 0.74, 9.32], [-6.49, 4.84, 9.22], [-7.29, 0.85, 9.62], [-4.82, 4.72, 9.63], [-9.47, 4.32, 11.2], [-6.99, 1.15, 11.2], [-4.85, 4.66, 12.76], [-7.27, 0.83, 12.76], [-6.52, 4.81, 13.13], [-8.95, 0.68, 13.13], [-8.95, 3.43, 13.7], [-6.52, 2.06, 13.7], [-7.27, 3.57, 14.07], [-4.85, 1.91, 14.07], [-9.44, 1.57, 15.63], [-7.02, 3.92, 15.63], [-4.85, 1.91, 17.2], [-7.27, 3.57, 17.2], [-6.52, 2.06, 17.56], [-8.95, 3.43, 17.56], [-8.95, 0.68, 18.14], [-6.52, 4.81, 18.14], [-7.27, 0.83, 18.5], [-4.85, 4.66, 18.5], [-9.44, 4.32, 20.07], [-7.02, 1.17, 20.07], [-4.85, 4.66, 21.64], [-7.27, 0.83, 21.64], [-6.52, 4.81, 22.0], [-8.95, 0.68, 22.0], [-8.95, 3.43, 22.58], [-6.52, 2.06, 22.58], [-7.27, 3.57, 22.94], [-4.85, 1.91, 22.94], [-9.38, 1.55, 24.49], [-7.07, 3.95, 24.51], [-4.86, 1.83, 26.06], [-7.3, 3.5, 26.05], [-6.56, 1.95, 26.25], [-8.95, 3.32, 26.51], [-8.98, 0.57, 27.04], [-6.54, 4.69, 27.03], [-7.28, 0.73, 27.24], [-4.86, 4.54, 27.59], [-6.87, 1.29, 28.73], [-4.27, 2.63, 41.34], [-6.69, 4.02, 41.36], [-4.28, 5.38, 41.37], [-6.69, 1.26, 41.36], [-5.86, 5.38, 39.16], [-3.45, 4.01, 39.16], [-5.86, 2.64, 39.16], [-3.45, 1.27, 39.16], [-7.47, 2.64, 36.9], [-5.04, 1.26, 36.9], [-7.47, 5.38, 36.9], [-5.04, 4.01, 36.9], [-4.23, 2.64, 34.67], [-6.64, 4.0, 34.63], [-4.22, 5.39, 34.64], [-6.65, 1.25, 34.64], [-5.8, 5.37, 32.35], [-3.4, 3.97, 32.42], [-5.82, 2.64, 32.37], [-3.41, 1.23, 32.38], [-2.56, 5.25, 30.24], [-5.01, 1.27, 30.15], [-7.44, 5.41, 30.24], [-4.93, 4.02, 29.94], [-9.12, 5.38, 41.34], [-1.84, 1.27, 41.36], [-9.13, 2.64, 41.37], [-1.84, 4.0, 41.36], [-1.02, 2.64, 39.16], [-8.3, 1.26, 39.16], [-1.01, 5.38, 39.16], [-8.29, 4.01, 39.16], [-2.62, 5.38, 36.9], [-0.2, 4.01, 36.9], [-2.62, 2.64, 36.9], [-0.2, 1.26, 36.9], [-9.07, 5.38, 34.67], [-1.8, 1.28, 34.63], [-9.07, 2.63, 34.64], [-1.79, 4.02, 34.63], [-0.97, 2.65, 32.35], [-8.25, 1.31, 32.38], [-0.95, 5.38, 32.39], [-8.24, 4.04, 32.4], [-7.44, 2.75, 30.16], [-0.06, 4.11, 29.96], [-2.61, 2.63, 30.2], [-0.16, 1.33, 30.14]], "largest_force_eV_per_A": 0.013}, "notes_on_the_results": {"warnings": ["The slab of Si₂N₂O carries a field, by which its levels are put 0.28 eV higher at the interface than in its middle. The values are less sure for that.", "Alone, the slab of Si₂N₂O has states deep in its gap, as a face that isn't fully reconstructed does. Its bare levels, the dipole and the work may therefore be far from a real surface's, and so may the line-up where the crystals hardly bond.", "Alone, the slab of Si₂N₂O has rearranged, moving an atom of O by 1.6 Å. Its bare levels are that slab's, and the work is measured against it.", "The method joins the film to the table's slab again only where under 0.5 J/m² of work is left, so this joined cell is the search's own, and may not be the lowest. A lower one would have a higher work, and could have another line-up and dipole.", "The comparison with measurements had each search's own bare slabs and joined cell, so it doesn't test a work that is found this way."]}, "run_times": ["structure search with the learned potential PET-MAD and D3 (148 atoms): 432 s on 16 vCPUs (Intel Xeon).", "r²SCAN+rVV10 potentials and edges of a bulk crystal in our DFT code (10 atoms): 12 s on 16 vCPUs (AMD EPYC).", "HSE06 band edges of a bulk crystal in our DFT code (10 atoms): 7 s on 16 vCPUs (AMD EPYC).", "r²SCAN+rVV10 relaxation of a slab in our DFT code, 3 runs (48 to 148 atoms): 38 to 292 s each on 16 vCPUs (AMD EPYC).", "r²SCAN+rVV10 single point of a slab in our DFT code, 3 runs (48 to 148 atoms): 71 to 341 s each on 16 vCPUs (AMD EPYC, Intel Xeon).", "r²SCAN+rVV10 single point of the table's slab in our DFT code (100 atoms): 106 s on 16 vCPUs (Intel Xeon).", "HSE06 band edges of Si₂N₂O, at listed points and over the zone, in our DFT code (10 atoms): 11 s on 16 vCPUs (AMD EPYC)."]}